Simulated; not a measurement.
{"material": "P6₃/mmc Ta₄AlC₃(0001) on P-42₁m BaS₃(100)", "family": "metals on semiconductors and insulators", "design": {"substrate": "BaS3", "film": "Ta4AlC3", "fit": 1}, "method": "One abrupt interface between two stoichiometric slabs in vacuum, at 0 K, with the film strained to the substrate. Indices are on the axes of each space group's standard setting. Each crystal was relaxed beforehand in r²SCAN+rVV10 in VASP. The learned potential PET-MAD ranked its faces and endings, and with D3 chose the arrangement, and but for magnetic metals and some other magnets set the film's thinning and inner displacements and each slab's far face, which DFT holds as they are. r²SCAN+rVV10 in our DFT code (PAW, 480 eV, dipole correction) relaxed up to 6 Å on each side of the interface, and the same atoms of each slab alone, for up to three pairs of endings. The values are those of the pair with the highest work of separation less the cost of its two cuts, which is the potential's less what the bare slabs gain in DFT. Band edges are those of the unstrained bulk crystals in HSE06, plus any spin–orbit shift from r²SCAN in VASP, lined up by the atoms' potentials in each slab's middle, and followed to the interface along any field there.", "check_against_measurements": {"summary": "The barriers were compared with published measurements on 249 pairs, whatever face was measured and with a pair's two barriers related by its measured gap, and were 0.45 eV off for electrons and 0.53 for holes (root mean square), with the largest misses on wide gaps. Their differences between two substrates under one metal beat predicting none, though for electrons only narrowly without the gaps of over 5 eV, but those between two metals on one substrate didn't: they were 0.44 eV off against 0.38, though 70% of those measured at 0.2 eV or more had the right sign. The works were compared with those of 62 pairs, mostly from liquid drops on ceramics or glass and then raised by 28% (the median by which the solid metals' calculated surface energies exceed their liquids' measured surface tensions), and were 0.76 J/m² too high on average, most of all on nitrides, SiC and diamond, and their differences were worse than predicting none (1.04 against 0.54 J/m²). The dipole is unchecked. Where two metals' barriers were calculated to differ by 0.65 eV or more, the measured difference was typically a third of that, so a ranking of metals is the calculation's, and may not hold in real contacts. The 25 electron barriers that were calculated at 0.6 eV or less, with 1.5 eV or more for holes, were 0.5 eV too low on average. About a fifth of the library was added after this comparison: most of its magnets, ordered alloys and semimetals, every crystal of over 24 atoms, and those with Pr, Nd or a noble gas. Eleven electron barriers with those metals, seven of them Cr's, were then 0.77 eV off, or 0.43 without Cr on BN, which was 2.2 eV too low. Three more were stopped unfinished.", "properties": {"electron barrier": {"bar": "missed, with an error in a change of substrate of 0.63 eV, against a bar of 0.40 and 1.31 for predicting no change", "least_change_taken_as_resolved": "0.65 eV"}, "hole barrier": {"bar": "missed, with an error in a change of substrate of 0.80 eV, against a bar of 0.40 and 1.71 for predicting no change", "least_change_taken_as_resolved": "0.8 eV"}}, "failed": {"a barrier's change between two metals on one substrate": "an error of 0.44 eV, against a bar of 0.40 and 0.38 for predicting no change", "work of separation": "an error in a change of 1.04 J/m², against a bar of 0.45 and 0.54 for predicting no change"}}, "known_limit": "Against measurements of liquid metals on crystals with a gap, this method's works of separation did worse than predicting no change. They are those of ideal, clean faces, and can be many times the measured ones, above all on diamond, SiC and nitrides.", "warnings": ["Nothing tests how far the two crystals would react in time, or whether this interface could be grown. Other faces, endings or oxygen contents can give very different values."], "caution": "Some of these results are doubtful; see the notes after them.", "substrate": {"formula": "BaS3", "space_group": "P-42_1m", "lattice_lengths_A": [6.869, 6.869, 4.164], "face": "(100)", "cells_in_the_ending": 1, "outer_planes_before_relaxing": "S, BaS at 1.2 Å, S at 2.5 Å", "on_the_relaxed_bare_face": "each element's outermost atom lies at a depth of 0.0 Å for S and 1.5 Å for Ba", "hse06_gap_eV": 2.45, "r2scan_rvv10_gap_without_spin_orbit_coupling_eV": 1.77, "spin_orbit_coupling_included": true, "bare_ionisation_energy_eV": 5.9, "bare_electron_affinity_eV": 3.45}, "film": {"formula": "Ta4AlC3", "space_group": "P6_3/mmc", "lattice_lengths_A": [3.118, 3.118, 24.13], "face": "(0001)", "cells_in_the_ending": 1, "outer_planes_before_relaxing": "Ta, C at 1.2 Å, Ta at 2.5 Å", "on_the_relaxed_bare_face": "each element's outermost atom lies at a depth of 0.0 Å for Ta, 1.2 Å for C and 9.9 Å for Al", "note": "The lattice lengths are the unstrained crystal's, and the bare levels the strained film's.", "bare_work_function_eV": 4.92}, "fit": "7 cells of Ta₄AlC₃(0001) on 2 of BaS₃(100), with [1-540] along [01-1], in 57.2 Å² and 104 atoms; the film is strained by +0.9% and −3.9% in the plane and +1.6% along its normal", "values": {"electron_barrier_eV": 2.08, "hole_barrier_eV": 0.37, "work_of_separation_J_per_m2": 3.69, "shortest_distance_across_A": 2.42, "interface_dipole_eV": -0.61}, "standard_errors": {"electron_barrier_eV": 0.2, "hole_barrier_eV": 0.2, "interface_dipole_eV": 0.2}, "definitions": {"electron_barrier_eV": "The substrate's conduction edge less the Fermi level.", "hole_barrier_eV": "The Fermi level less the substrate's valence edge.", "work_of_separation_J_per_m2": "The energy to part the interface into two relaxed slabs, with the film still strained.", "shortest_distance_across_A": "The shortest distance between an atom of the substrate and one of the film.", "interface_dipole_eV": "How far joining raises the film's levels against the substrate's, from where a common vacuum level puts them.", "standard_errors": "Rough allowances for tied endings, a field in a slab, charge in r²SCAN's bands or a semimetal's gap on the k-mesh. They aren't statistical, and leave out the method's own error."}, "search": ["the learned potential PET-MAD, with D3's dispersion, relaxed 64 placings of 2 pairs of endings, and has a work of separation of 4.21 J/m² for this one", "BaS₃ ends, before relaxing and in one cell of its face, in S, BaS at 1.2 Å, S at 2.5 Å", "Ta₄AlC₃ ends, before relaxing and in one cell of its face, in Ta, C at 1.2 Å, Ta at 2.5 Å"], "other_endings": [], "bonding": "shortest distance across 2.42 Å (Ta–S, the film's atom first); contacts within 1.17 times their covalent radii and 0.7 Å of both atoms' shortest: Ta–S 21.0 per nm² at 2.42–2.63 Å", "structure": {"cell_A": [[4.164, 6.869, 0.0], [-4.164, 6.869, 0.0], [0.0, 0.0, 46.08]], "symbols": "S Ba S S S Ba S S S Ba S S S Ba S S S Ba S S S Ba S S S Ba S S S Ba S S S Ba S S S Ba S S S Ba S S S Ba S S Al Ta C Ta C Ta C Ta Al Ta C Ta C Ta C Ta Al Ta C Ta C Ta C Ta Al Ta C Ta C Ta C Ta Al Ta C Ta C Ta C Ta Al Ta C Ta C Ta C Ta Al Ta C Ta C Ta C Ta", "substrate_atoms": 48, "positions_from_the_learned_potential_A": [[-2.03, 8.3, 6.95], [-0.02, 3.36, 8.42], [-0.91, 7.01, 8.09], [2.14, 5.71, 9.34], [-2.18, 9.04, 10.49], [-0.03, 13.69, 11.65], [0.86, 3.41, 11.72], [1.99, 4.67, 12.91], [-1.99, 8.1, 13.88], [0.0, 3.43, 15.11], [-0.86, 6.87, 15.11], [2.18, 5.64, 16.35], [-2.18, 9.07, 17.32], [0.0, 0.0, 18.55], [0.86, 3.43, 18.55], [1.99, 4.67, 19.78], [-1.99, 8.1, 20.75], [0.03, 3.38, 22.14], [-0.85, 6.83, 21.93], [2.2, 5.63, 23.25], [-2.05, 9.36, 24.31], [-0.01, 0.56, 24.99], [0.23, 2.95, 27.4], [2.51, 5.67, 27.37], [2.14, 8.3, 6.95], [-0.02, 10.23, 8.42], [3.26, 7.01, 8.09], [-2.03, 5.71, 9.34], [1.99, 9.04, 10.49], [-0.03, 6.82, 11.65], [0.86, 10.28, 11.72], [-2.18, 4.67, 12.91], [2.18, 8.1, 13.88], [0.0, 10.3, 15.11], [3.3, 6.87, 15.11], [-1.99, 5.64, 16.35], [1.99, 9.07, 17.32], [0.0, 6.87, 18.55], [0.86, 10.3, 18.55], [-2.18, 4.67, 19.78], [2.18, 8.1, 20.75], [0.02, 10.24, 22.15], [3.27, 6.79, 21.92], [-1.91, 5.65, 23.28], [2.04, 9.39, 24.3], [0.02, 7.38, 25.16], [0.89, 10.18, 27.41], [-2.4, 6.58, 27.41], [-1.03, 10.86, 39.13], [0.17, 12.16, 36.92], [0.78, 10.51, 35.69], [-0.99, 10.83, 34.39], [0.23, 12.12, 33.08], [0.84, 10.51, 31.71], [-0.92, 10.79, 30.38], [0.29, 12.09, 29.04], [1.35, 8.89, 39.13], [-1.62, 3.33, 36.92], [-1.0, 1.68, 35.69], [1.39, 8.87, 34.39], [-1.56, 3.29, 33.06], [-0.95, 1.64, 31.71], [1.44, 8.85, 30.43], [-1.49, 3.24, 29.19], [-1.63, 7.91, 39.13], [-0.43, 9.22, 36.92], [0.19, 7.57, 35.69], [-1.58, 7.89, 34.39], [-0.36, 9.18, 33.07], [0.25, 7.53, 31.75], [-1.54, 7.83, 30.45], [-0.26, 9.15, 29.26], [0.75, 5.95, 39.13], [1.95, 7.26, 36.92], [2.57, 5.61, 35.69], [0.8, 5.92, 34.39], [2.01, 7.21, 33.07], [2.67, 5.54, 31.72], [0.89, 5.87, 30.45], [2.05, 7.14, 29.27], [-2.22, 4.97, 39.13], [-1.02, 6.27, 36.92], [-0.41, 4.63, 35.69], [-2.18, 4.94, 34.39], [-0.97, 6.24, 33.06], [-0.35, 4.58, 31.72], [-2.12, 4.9, 30.39], [-0.93, 6.24, 29.3], [0.16, 3.01, 39.13], [1.36, 4.31, 36.92], [-2.19, 9.53, 35.69], [0.2, 2.98, 34.39], [1.42, 4.27, 33.06], [-2.12, 9.49, 31.7], [0.27, 2.94, 30.47], [1.44, 4.22, 29.17], [3.73, 6.93, 39.13], [0.76, 1.37, 36.92], [-2.79, 6.59, 35.69], [3.77, 6.9, 34.39], [-3.34, 8.2, 33.06], [-2.78, 6.53, 31.71], [3.83, 6.86, 30.38], [-3.28, 8.18, 29.19]], "relaxed_positions_A": [[-2.03, 8.3, 6.95], [-0.02, 3.36, 8.42], [-0.91, 7.01, 8.09], [2.14, 5.71, 9.34], [-2.18, 9.04, 10.49], [-0.03, 13.69, 11.65], [0.86, 3.41, 11.72], [1.99, 4.67, 12.91], [-1.99, 8.1, 13.88], [0.0, 3.43, 15.11], [-0.86, 6.87, 15.11], [2.18, 5.64, 16.35], [-2.18, 9.07, 17.32], [0.0, 0.0, 18.55], [0.86, 3.43, 18.55], [1.99, 4.67, 19.78], [-1.99, 8.1, 20.75], [0.0, 3.41, 22.08], [-0.85, 6.86, 21.95], [2.18, 5.65, 23.26], [-2.1, 9.38, 24.3], [-0.05, 0.55, 24.98], [0.26, 2.94, 27.4], [2.56, 5.62, 27.37], [2.14, 8.3, 6.95], [-0.02, 10.23, 8.42], [3.26, 7.01, 8.09], [-2.03, 5.71, 9.34], [1.99, 9.04, 10.49], [-0.03, 6.82, 11.65], [0.86, 10.28, 11.72], [-2.18, 4.67, 12.91], [2.18, 8.1, 13.88], [0.0, 10.3, 15.11], [3.3, 6.87, 15.11], [-1.99, 5.64, 16.35], [1.99, 9.07, 17.32], [0.0, 6.87, 18.55], [0.86, 10.3, 18.55], [-2.18, 4.67, 19.78], [2.18, 8.1, 20.75], [-0.01, 10.27, 22.09], [3.27, 6.82, 21.94], [-1.92, 5.67, 23.28], [2.01, 9.4, 24.29], [-0.02, 7.41, 25.14], [0.92, 10.16, 27.39], [-2.42, 6.53, 27.4], [-0.98, 10.82, 39.13], [0.22, 12.13, 36.91], [0.83, 10.48, 35.69], [-0.94, 10.8, 34.38], [0.26, 12.09, 33.05], [0.87, 10.46, 31.69], [-0.92, 10.76, 30.38], [0.29, 12.07, 29.09], [1.39, 8.86, 39.13], [-1.57, 3.3, 36.91], [-0.95, 1.65, 35.69], [1.44, 8.83, 34.38], [-1.53, 3.26, 33.04], [-0.94, 1.62, 31.69], [1.49, 8.82, 30.41], [-1.48, 3.21, 29.15], [-1.58, 7.88, 39.13], [-0.38, 9.18, 36.91], [0.23, 7.54, 35.69], [-1.54, 7.85, 34.38], [-0.33, 9.16, 33.06], [0.27, 7.5, 31.72], [-1.52, 7.82, 30.4], [-0.23, 9.14, 29.26], [0.8, 5.92, 39.13], [2.0, 7.22, 36.91], [2.61, 5.57, 35.69], [0.84, 5.89, 34.38], [2.05, 7.18, 33.05], [2.67, 5.52, 31.69], [0.89, 5.85, 30.42], [2.05, 7.11, 29.25], [-2.17, 4.94, 39.13], [-0.97, 6.24, 36.91], [-0.36, 4.59, 35.69], [-2.13, 4.91, 34.38], [-0.95, 6.21, 33.06], [-0.3, 4.59, 31.7], [-2.08, 4.88, 30.38], [-0.91, 6.22, 29.26], [0.21, 2.97, 39.13], [1.41, 4.28, 36.91], [-2.14, 9.5, 35.69], [0.25, 2.95, 34.38], [1.45, 4.24, 33.04], [-2.09, 9.44, 31.69], [0.29, 2.91, 30.47], [1.43, 4.22, 29.17], [3.77, 6.9, 39.13], [0.81, 1.33, 36.91], [-2.74, 6.55, 35.69], [3.82, 6.87, 34.38], [-3.31, 8.17, 33.05], [-2.72, 6.52, 31.69], [3.84, 6.85, 30.38], [-3.26, 8.15, 29.19]], "largest_force_eV_per_A": 0.033}, "notes_on_the_results": {"warnings": ["The Fermi level has reached r²SCAN's own valence band, whose carriers hold it back, so the barriers are less sure. The edges are read just behind the relaxed atoms.", "The joined cell has rearranged, moving an atom of S in BaS₃ by 2.1 Å, and another search could end elsewhere.", "The crystals have begun to react or mix, and the values include that. These atoms have lost at least half of their shortest bonds to their own crystal, and are bonded to the other: 4 S of BaS₃ (from S to Ta)."]}, "run_times": ["structure search with the learned potential PET-MAD and D3 (104 atoms): 197 s on 16 vCPUs (AMD EPYC).", "r²SCAN+rVV10 potentials and edges of a bulk crystal in our DFT code (8 atoms): 10 s on 16 vCPUs (Intel Xeon).", "HSE06 band edges of a bulk crystal in our DFT code (8 atoms): 15 s on 16 vCPUs (Intel Xeon).", "r²SCAN+rVV10 relaxation of a slab in our DFT code, 3 runs (48 to 104 atoms): 36 to 195 s each on 16 vCPUs (AMD EPYC, Intel Xeon).", "r²SCAN+rVV10 single point of a slab in our DFT code, 3 runs (48 to 104 atoms): 82 to 223 s each on 16 vCPUs (AMD EPYC, Intel Xeon)."]}